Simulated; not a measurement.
{"series": "Adsorption of single atoms on TiN(111), with a full layer of F in the places of the next N", "what_changes": "the element", "about": "These values are gathered from the members' own records, and the series may have further members that aren't given here. A pair of members is compared in the methods that have both. The methods disagree on it if two put it in opposite orders, each by more than any stated margin, and it's otherwise too close to tell if one is within that margin. Signs are counted likewise. A percentage is null where the mean size is within the margin. Agreement between methods doesn't show that they're right.", "quantities": [{"quantity": "adsorption energy, in eV", "methods_and_checks": ["Plane-wave PAW DFT, with one adsorbate in a periodic slab's cell. A learned potential proposed the poses, r²SCAN+rVV10 relaxed the best, and the other functionals took its lowest structure, which they relaxed again on metals and left as it was elsewhere, so another form may be lower in them. Each value is for the lowest structure found in which the adsorbate stays whole, counted from the clean slab and the free adsorbate, and is negative for binding. A member that reacted in every start, or in effect in its lowest structure, is missing. Reactions weren't searched for and no barrier was calculated, so a member with no remark on a lower product may be only metastable too. Members can also differ in their cell, as each one's coverage shows, and unlike surfaces in their slab's thickness and in how fully they're ended."], "members": [{"member": "H", "note": "1.1 per nm²; H bonded to the surface's Ti at 1.77 Å, with 1 Ti–F bond of the slab opened; its class is unchecked against measurements", "r²SCAN+rVV10": -1.46, "rev-vdW-DF2": -1.38, "vdW-DF2": -1.46, "RPBE": -1.13}, {"member": "N", "note": "1.1 per nm²; N bonded to the surface's Ti at 1.74 Å, with 3 Ti–N and 2 Ti–F bonds of the slab opened; its class is unchecked against measurements", "r²SCAN+rVV10": -5.28, "rev-vdW-DF2": -5.38, "vdW-DF2": -6.13, "RPBE": -5.53}, {"member": "O", "note": "1.1 per nm²; O bonded to the surface's Ti at 1.93 Å, with 5 Ti–F bonds of the slab opened; its class is unchecked against measurements", "r²SCAN+rVV10": -6.18, "rev-vdW-DF2": -5.99, "vdW-DF2": -5.78, "RPBE": -5.3}, {"member": "F", "note": "1.1 per nm²; F bonded to the surface's Ti at 2.01 Å, with 3 Ti–F bonds of the slab opened; its class is unchecked against measurements", "r²SCAN+rVV10": -4.13, "rev-vdW-DF2": -3.98, "vdW-DF2": -3.88, "RPBE": -3.39}, {"member": "Cl", "note": "1.1 per nm²; Cl bonded to the surface's Ti at 2.47 Å, with 4 Ti–F bonds of the slab opened; its class is unchecked against measurements", "r²SCAN+rVV10": -2.86, "rev-vdW-DF2": -2.49, "vdW-DF2": -2.16, "RPBE": -1.84}], "agreement": {"margin": 0.05, "all methods": {"on_each_member's_sign": {"agree": 5, "disagree": 0}, "on_each_pair's_order": {"agree": 9, "disagree": 1}}, "rev-vdW-DF2 against r²SCAN+rVV10": {"on_each_member's_sign": {"agree": 5, "disagree": 0}, "on_each_pair's_order": {"agree": 10, "disagree": 0}, "mean_difference": 0.138, "mean_absolute_difference_as_percent_of_the_mean_size": 4.5, "mean_absolute_difference_in_changes_between_members_as_percent_of_their_mean_size": 8.9}, "vdW-DF2 against r²SCAN+rVV10": {"on_each_member's_sign": {"agree": 5, "disagree": 0}, "on_each_pair's_order": {"agree": 9, "disagree": 1}, "mean_difference": 0.1, "mean_absolute_difference_as_percent_of_the_mean_size": 11.0, "mean_absolute_difference_in_changes_between_members_as_percent_of_their_mean_size": 29.5}, "RPBE against r²SCAN+rVV10": {"on_each_member's_sign": {"agree": 5, "disagree": 0}, "on_each_pair's_order": {"agree": 9, "disagree": 1}, "mean_difference": 0.544, "mean_absolute_difference_as_percent_of_the_mean_size": 16.2, "mean_absolute_difference_in_changes_between_members_as_percent_of_their_mean_size": 26.1}}}]}